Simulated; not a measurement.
{"formula": "Li5BrO6", "space_group": "C2/m", "property": "band gap", "method": {"name": "HSE06, without phonons or spin–orbit coupling, but for the values that name the coupling", "program": "dft", "known_error": "In our tests on 150 semiconductors to which it gave 1 to 4 eV, HSE06 missed the measured gap by 0.3 eV on average, and was up to about 1 eV too narrow in ionic ones."}, "notes": ["Coordinates of k are in the reciprocal axes of the conventional cell."], "values": {"band_gap_eV": 3.39, "gap_type": "indirect", "valence_top_at": "zone-boundary point k = (0, 1, 0)", "conduction_bottom_at": "Γ", "least_direct_gap_eV": 3.68, "least_direct_gap_at": "Γ", "band_gap_with_spin_orbit_eV": 3.39}, "structure": {"cell": {"a": 5.034, "b": 8.633, "c": 4.971, "beta": 110.81}, "sites": [["Li", "2a", 0, 0, 0], ["Li", "4g", 0, 0.3396, 0], ["Li", "4h", 0, 0.1671, 0.5], ["Br", "2d", 0, 0.5, 0.5], ["O", "4i", 0.2816, 0, 0.7133], ["O", "8j", 0.2209, 0.3534, 0.7302]], "relaxed_in": "r²SCAN", "starting_structure": "a guess, made by putting other elements into another crystal's structure, and relaxing or resizing it with learned potentials"}, "ground_state": {"method": "r²SCAN", "program": "dft", "energy_above_hull_meV_per_atom": 0, "band_gap_eV": 2.07, "magnetic_order": "none"}, "notes_on_the_results": {"notes": ["Spin–orbit coupling doesn't change the gap in r²SCAN on this structure, and so is taken not to change HSE06's."]}, "run_times": {"this_property": ["HSE06 single point with band energies (12 atoms, 100 k-points, bands at 6 k-points): 10 s on 16 vCPUs (AMD EPYC).", "r²SCAN+SOC single point with band energies (12 atoms, 100 k-points, with a search for the band edges over many further k-points): 5 s on 16 vCPUs (AMD EPYC).", "Together these used 4.0 vCPU-minutes.", "Of these, the runs added for a study of the band edges with spin–orbit coupling (methods run: r²SCAN+SOC) used 80 vCPU-seconds.", "A calculation may also rest on runs that weren't added for it."]}}